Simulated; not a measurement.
{"formula": "Ni3Pt3Sn2", "space_group": "Pmmm", "property": "orbital make-up of the electronic states", "method": {"name": "r²SCAN, with Löwdin's projections of the states", "program": "our DFT code", "known_error": "In our tests on 61 crystals, our DFT code and VASP agreed within 0.05 eV on a centre and 1 point on a share nine times in ten, but another choice of orbitals often changes a share by 10 to 60% of itself, and typically moves a centre by 0.1 eV, or by 0.3 for an early metal's d and 0.7 for a metal's p."}, "notes": ["Our DFT code projects the states on free atoms' orbitals, made orthogonal by Löwdin's method, and our own script averages over energy, so counts and shares are approximate.", "A shell's centre is the mean energy of the middle 80% of its filled states, over all its element's atoms, and its marks are the means around their 10% and 90% points. Its count includes its share of the bonds, so a formally empty shell has one too.", "Energies are from the Fermi level, and states are counted down to −12 eV, or −17 for Sn 5s and Sn 5p. A shell may have gaps between its marks, so its centre is a mean and needn't be a level. Weight in a distant band can pull a mark far out, and the centre too.", "Densities of states are of both spins, and are converged to about 5%, except beside narrow peaks and in dips. Those at the Fermi level are averaged over about 0.1 eV, so beside a steep edge they take in its tail.", "The rest of the states lies in shells that aren't named, such as most elements' outer s, or in no orbital, as between the atoms. Most metals' empty p shells aren't projected on, so their neighbours' counts and shares take in part of that weight.", "These states are calculated without spin–orbit coupling, which would split Pt 5d and Sn 5p."], "caution": "The crystal's structure or ground state is in some doubt; see the notes after the results.", "values": {"filled_shells": {"Ni 3d": {"electrons_per_atom": 8.9, "centre_eV": -1.54, "lower_mark_eV": -3.5, "upper_mark_eV": -0.6}, "Pt 5d": {"electrons_per_atom": 9.0, "centre_eV": -3.71, "lower_mark_eV": -5.9, "upper_mark_eV": -1.3}, "Sn 5s": {"electrons_per_atom": 1.4, "centre_eV": -8.41, "lower_mark_eV": -10.8, "upper_mark_eV": -1.6}, "Sn 5p": {"electrons_per_atom": 2.7, "centre_eV": -4.95, "lower_mark_eV": -7.6, "upper_mark_eV": -1.8}}, "states_at_the_fermi_level_per_eV_per_atom": 0.33, "mean_states_per_eV_per_atom_in_ranges_from_the_fermi_level": {"−1.5 to 0 eV": 1.7, "−0.3 to 0 eV": 0.63, "0 to 0.3 eV": 0.22, "0 to 1.5 eV": 0.41}, "shares_at_the_fermi_level_percent": {"Ni 3d": 65, "Pt 5d": 29, "Sn 5p": 5, "the rest": 2}, "states_at_the_fermi_level_per_eV_per_atom_of_its_element": {"Ni 3d": 0.57, "Pt 5d": 0.25, "Sn 5s": 0.002, "Sn 5p": 0.066}}, "structure": {"cell": {"a": 3.846, "b": 3.915, "c": 7.74}, "sites": [["Ni", "1a", 0, 0, 0], ["Ni", "2r", 0, 0.5, 0.2449], ["Pt", "1c", 0, 0, 0.5], ["Pt", "1f", 0.5, 0.5, 0], ["Pt", "1h", 0.5, 0.5, 0.5], ["Sn", "2s", 0.5, 0, 0.2423]], "relaxed_in": "r²SCAN", "starting_structure": "a guess, made by putting other elements into another crystal's structure, and relaxing or resizing it with learned potentials"}, "ground_state": {"method": "r²SCAN", "program": "our DFT code", "energy_above_hull_meV_per_atom": 53, "magnetic_order": "antiferromagnetic", "kind_of_order_is_decided_in_this_method": false}, "notes_on_the_results": {"notes": ["Within 1.5 eV of the Fermi level the density of states, per eV and atom and averaged over about 0.1 eV, is highest (2.98) at −1.30 eV. It stays above half of that from −1.68 to −0.73 eV, which reaches beyond those 1.5 eV. Within 1.5 eV of the Fermi level it is lowest (0.22) at +0.15 eV.", "The remaining notes are on the crystal's structure and ground state.", "The magnetic order is undecided, since the lowest states are too close to rank with confidence. Only some starts reach its moments, and DFT often gives such a metal moments that the real one lacks, so this one's may not be real."]}, "run_times": {"this_property": ["Our DFT code, r²SCAN single point with density of states (16 atoms, 245 k-points, 1,296-point k-mesh for the density of states, spin-polarised): 4.0 min on 16 vCPUs (AMD EPYC)."]}}